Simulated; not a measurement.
{"series": "Vacancies, alone or with a guest, diffusing along the Σ5 (210)[001] symmetric tilt boundary of NiAl (CsCl type)", "what_changes": "the moving element", "about": "These values are gathered from the members' own records, and the series may have further members that aren't given here. A pair of members is compared in the methods that have both. The methods disagree on it if two put it in opposite orders, each by more than any stated margin, and it's otherwise too close to tell if one is within that margin. Signs are counted likewise. A percentage is null where the mean size is within the margin. Agreement between methods doesn't show that they're right.", "quantities": [{"quantity": "migration barrier in the easiest direction, in eV", "methods_and_checks": [{"for": ["the Al vacancy", "Si in place of Ni, with one Ni vacancy", "P in place of Ni, with one Ni vacancy", "S in place of Ni, with one Ni vacancy", "Cl in place of Ni, with one Ni vacancy", "Ti in place of Ni, with one Ni vacancy", "the Ni vacancy", "Cu in place of Ni, with one Ni vacancy"], "about": "r²SCAN forms and saddles in the DFT code, from a learned potential's search, with the other methods as single points on those structures, scaled to their own lattices. They're at 0 K, with one defect in a small periodic cell. Each migration barrier counts from the lowest state in its own cell, so a boundary that binds the mover can have a higher one than the crystal and still carry more. A migration barrier leaves out the cost of forming the defect. Antisites weren't sought beside a guest, while one of the host's own defects stands for any small group that was found with that atom less or more. Too few measurements could be compared to pass or fail our migration barriers in conducting compounds. The mean error of r²SCAN was 1.56 eV for 3 loosely measured activation energies of guests in films of TiN (205% of their size, with all of ours too high). Such measurements disagree widely, and a film may have open gaps between its grains."}, {"for": ["Mn in place of Ni, with one Ni vacancy", "Co in place of Ni, with one Ni vacancy"], "about": "r²SCAN forms and saddles in the DFT code, from a learned potential's search, with the other methods as single points on those structures, scaled to their own lattices. They're at 0 K, with one defect in a small periodic cell. Each migration barrier counts from the lowest state in its own cell, so a boundary that binds the mover can have a higher one than the crystal and still carry more. A migration barrier leaves out the cost of forming the defect. Antisites weren't sought beside a guest, while one of the host's own defects stands for any small group that was found with that atom less or more. Too few measurements could be compared to pass or fail our migration barriers in conducting compounds. The mean error of r²SCAN was 1.56 eV for 3 loosely measured activation energies of guests in films of TiN (205% of their size, with all of ours too high). Such measurements disagree widely, and a film may have open gaps between its grains."}], "members": [{"member": "the Al vacancy", "note": "At the boundary its lowest form is Ni on Al and an empty site of Ni, which in r²SCAN is 0.55 eV under the lowest listed one with no antisite. In the perfect crystal its lowest form is Ni on Al and an empty site of Ni, which in r²SCAN is 0.48 eV under the lowest listed one with no antisite.", "r²SCAN": 0.87, "PBEsol": 0.92, "RPBE": 0.81}, {"member": "Si in place of Ni, with one Ni vacancy", "note": "At the boundary its lowest form is Al on Ni, Si on Al and an empty site of Ni, which in r²SCAN is 0.07 eV under the lowest listed one with no antisite. In the perfect crystal its lowest form is Al on Ni, Si on Al and an empty site of Ni, which in r²SCAN is 0.19 eV under the lowest listed one with no antisite. For Si in place of Ni, with one Ni vacancy, at the boundary: its lowest form has an atom on another element's site, and might come apart. Such forms weren't sought systematically, so other cells may have one that was missed. In r²SCAN, at the relaxations' settings, it lies 0.07 eV under the lowest relaxed form with none, from which its barriers would be that much lower. For Si in place of Ni, with one Ni vacancy, at the boundary: its route along [001] passes a form with an atom on another element's site, and such routes weren't sought systematically. At the boundary a lone Ni vacancy's lowest route passes through antisites in r²SCAN. Those weren't sought systematically beside the guest, so the guest's barrier may be too high, and its values don't compare with that vacancy's.", "r²SCAN": 1.48, "PBEsol": 1.55, "RPBE": 1.31}, {"member": "P in place of Ni, with one Ni vacancy", "note": "At the boundary its lowest form is Al on Ni, P on Al and an empty site of Ni, which in r²SCAN is 0.08 eV under the lowest listed one with no antisite. For P in place of Ni, with one Ni vacancy, at the boundary: its lowest form has an atom on another element's site, and might come apart. Such forms weren't sought systematically, so other cells may have one that was missed. In r²SCAN, at the relaxations' settings, it lies 0.08 eV under the lowest relaxed form with none, from which its barriers would be that much lower. For P in place of Ni, with one Ni vacancy, at the boundary: its route along [001] passes a form with an atom on another element's site, and such routes weren't sought systematically. At the boundary a lone Ni vacancy's lowest route passes through antisites in r²SCAN. Those weren't sought systematically beside the guest, so the guest's barrier may be too high, and its values don't compare with that vacancy's.", "r²SCAN": 1.07, "PBEsol": 1.11, "RPBE": 0.95}, {"member": "S in place of Ni, with one Ni vacancy", "note": "For S in place of Ni, with one Ni vacancy, at the boundary: its route along [001] passes a form with an atom on another element's site, and such routes weren't sought systematically. For S in place of Ni, with one Ni vacancy, at the boundary: its highest hop along [001] moves 3 atoms at once, by 7.2 Å in all, in a cell only 8.6 Å wide, so its barrier may depend on that width. At the boundary a lone Ni vacancy's lowest route passes through antisites in r²SCAN. Those weren't sought systematically beside the guest, so the guest's barrier may be too high, and its values don't compare with that vacancy's.", "r²SCAN": 1.34, "PBEsol": 1.37, "RPBE": 1.28}, {"member": "Cl in place of Ni, with one Ni vacancy", "note": "At the boundary a lone Ni vacancy's lowest route passes through antisites in r²SCAN. Those weren't sought systematically beside the guest, so the guest's barrier may be too high, and its values don't compare with that vacancy's.", "r²SCAN": 1.63, "PBEsol": 1.51, "RPBE": 1.47}, {"member": "Ti in place of Ni, with one Ni vacancy", "note": "At the boundary its lowest form is Al on Ni, Ti on Al and an empty site of Ni, which in r²SCAN is 0.85 eV under the lowest listed one with no antisite. For Ti in place of Ni, with one Ni vacancy, at the boundary: its lowest form has an atom on another element's site, and might come apart. Such forms weren't sought systematically, so other cells may have one that was missed. In r²SCAN, at the relaxations' settings, it lies 0.73 eV under the lowest relaxed form with none, from which its barriers would be that much lower. For Ti in place of Ni, with one Ni vacancy, at the boundary: its route along [001] passes a form with an atom on another element's site, and such routes weren't sought systematically. At the boundary a lone Ni vacancy's lowest route passes through antisites in r²SCAN. Those weren't sought systematically beside the guest, so the guest's barrier may be too high, and its values don't compare with that vacancy's.", "r²SCAN": 2.22, "PBEsol": 2.15, "RPBE": 1.96}, {"member": "Mn in place of Ni, with one Ni vacancy", "note": "At the boundary a lone Ni vacancy's lowest route passes through antisites in r²SCAN. Those weren't sought systematically beside the guest, so the guest's barrier may be too high, and its values don't compare with that vacancy's.", "r²SCAN": 1.86, "PBEsol": 1.77, "RPBE": 1.65}, {"member": "Co in place of Ni, with one Ni vacancy", "note": "At the boundary a lone Ni vacancy's lowest route passes through antisites in r²SCAN. Those weren't sought systematically beside the guest, so the guest's barrier may be too high, and its values don't compare with that vacancy's.", "r²SCAN": 2.03, "PBEsol": 1.78, "RPBE": 1.67}, {"member": "the Ni vacancy", "r²SCAN": 0.37, "PBEsol": 0.29, "RPBE": 0.3}, {"member": "Cu in place of Ni, with one Ni vacancy", "note": "At the boundary a lone Ni vacancy's lowest route passes through antisites in r²SCAN. Those weren't sought systematically beside the guest, so the guest's barrier may be too high, and its values don't compare with that vacancy's.", "r²SCAN": 1.88, "PBEsol": 1.76, "RPBE": 1.67}], "agreement": {"margin": 0.05, "PBEsol against r²SCAN": {"on_each_member's_sign": {"agree": 10, "disagree": 0}, "on_each_pair's_order": {"agree": 41, "disagree": 0, "too_close_to_tell": 4}, "mean_difference": -0.054, "mean_absolute_difference_as_percent_of_the_mean_size": 6.2, "mean_absolute_difference_in_changes_between_members_as_percent_of_their_mean_size": 17.2}, "RPBE against r²SCAN": {"on_each_member's_sign": {"agree": 10, "disagree": 0}, "on_each_pair's_order": {"agree": 41, "disagree": 0, "too_close_to_tell": 4}, "mean_difference": -0.168, "mean_absolute_difference_as_percent_of_the_mean_size": 11.4, "mean_absolute_difference_in_changes_between_members_as_percent_of_their_mean_size": 16.6}}}, {"quantity": "segregation energy of the lowest state, in eV (negative where it's bound)", "methods_and_checks": [{"for": ["the Al vacancy", "Si in place of Ni, with one Ni vacancy", "P in place of Ni, with one Ni vacancy", "S in place of Ni, with one Ni vacancy", "Cl in place of Ni, with one Ni vacancy", "Ti in place of Ni, with one Ni vacancy", "the Ni vacancy", "Cu in place of Ni, with one Ni vacancy"], "about": "r²SCAN forms and saddles in the DFT code, from a learned potential's search, with the other methods as single points on those structures, scaled to their own lattices. They're at 0 K, with one defect in a small periodic cell. Each migration barrier counts from the lowest state in its own cell, so a boundary that binds the mover can have a higher one than the crystal and still carry more. A migration barrier leaves out the cost of forming the defect. Antisites weren't sought beside a guest, while one of the host's own defects stands for any small group that was found with that atom less or more. Too few measurements could be compared to pass or fail our migration barriers in conducting compounds. The mean error of r²SCAN was 1.56 eV for 3 loosely measured activation energies of guests in films of TiN (205% of their size, with all of ours too high). Such measurements disagree widely, and a film may have open gaps between its grains. "}, {"for": ["Mn in place of Ni, with one Ni vacancy", "Co in place of Ni, with one Ni vacancy"], "about": "r²SCAN forms and saddles in the DFT code, from a learned potential's search, with the other methods as single points on those structures, scaled to their own lattices. They're at 0 K, with one defect in a small periodic cell. Each migration barrier counts from the lowest state in its own cell, so a boundary that binds the mover can have a higher one than the crystal and still carry more. A migration barrier leaves out the cost of forming the defect. Antisites weren't sought beside a guest, while one of the host's own defects stands for any small group that was found with that atom less or more. Too few measurements could be compared to pass or fail our migration barriers in conducting compounds. The mean error of r²SCAN was 1.56 eV for 3 loosely measured activation energies of guests in films of TiN (205% of their size, with all of ours too high). Such measurements disagree widely, and a film may have open gaps between its grains. "}], "members": [{"member": "the Al vacancy", "note": "At the boundary its lowest form is Ni on Al and an empty site of Ni, which in r²SCAN is 0.55 eV under the lowest listed one with no antisite. In the perfect crystal its lowest form is Ni on Al and an empty site of Ni, which in r²SCAN is 0.48 eV under the lowest listed one with no antisite.", "r²SCAN": -0.36, "PBEsol": -0.27, "RPBE": -0.33}, {"member": "Si in place of Ni, with one Ni vacancy", "note": "At the boundary its lowest form is Al on Ni, Si on Al and an empty site of Ni, which in r²SCAN is 0.07 eV under the lowest listed one with no antisite. In the perfect crystal its lowest form is Al on Ni, Si on Al and an empty site of Ni, which in r²SCAN is 0.19 eV under the lowest listed one with no antisite. For Si in place of Ni, with one Ni vacancy, at the boundary: its lowest form has an atom on another element's site, and might come apart. Such forms weren't sought systematically, so other cells may have one that was missed. In r²SCAN, at the relaxations' settings, it lies 0.07 eV under the lowest relaxed form with none, from which its barriers would be that much lower. For Si in place of Ni, with one Ni vacancy, at the boundary: its route along [001] passes a form with an atom on another element's site, and such routes weren't sought systematically. For Si in place of Ni, with one Ni vacancy, in the perfect crystal: its lowest form has an atom on another element's site, and might come apart. Such forms weren't sought systematically, so other cells may have one that was missed. In r²SCAN, at the relaxations' settings, it lies 0.13 eV under the lowest relaxed form with none, from which its barriers would be that much lower. For Si in place of Ni, with one Ni vacancy, in the perfect crystal: its route in any direction passes a form with an atom on another element's site, and such routes weren't sought systematically. At the boundary a lone Ni vacancy's lowest route passes through antisites in r²SCAN. Those weren't sought systematically beside the guest, so the guest's barrier may be too high, and its values don't compare with that vacancy's.", "r²SCAN": -1.44, "PBEsol": -1.42, "RPBE": -1.34}, {"member": "P in place of Ni, with one Ni vacancy", "note": "At the boundary its lowest form is Al on Ni, P on Al and an empty site of Ni, which in r²SCAN is 0.08 eV under the lowest listed one with no antisite. For P in place of Ni, with one Ni vacancy, at the boundary: its lowest form has an atom on another element's site, and might come apart. Such forms weren't sought systematically, so other cells may have one that was missed. In r²SCAN, at the relaxations' settings, it lies 0.08 eV under the lowest relaxed form with none, from which its barriers would be that much lower. For P in place of Ni, with one Ni vacancy, at the boundary: its route along [001] passes a form with an atom on another element's site, and such routes weren't sought systematically. For P in place of Ni, with one Ni vacancy, in the perfect crystal: its route in any direction passes a form with an atom on another element's site, and such routes weren't sought systematically. At the boundary a lone Ni vacancy's lowest route passes through antisites in r²SCAN. Those weren't sought systematically beside the guest, so the guest's barrier may be too high, and its values don't compare with that vacancy's.", "r²SCAN": -1.73, "PBEsol": -1.58, "RPBE": -1.44}, {"member": "S in place of Ni, with one Ni vacancy", "note": "For S in place of Ni, with one Ni vacancy, at the boundary: its route along [001] passes a form with an atom on another element's site, and such routes weren't sought systematically. For S in place of Ni, with one Ni vacancy, at the boundary: its highest hop along [001] moves 3 atoms at once, by 7.2 Å in all, in a cell only 8.6 Å wide, so its barrier may depend on that width. At the boundary a lone Ni vacancy's lowest route passes through antisites in r²SCAN. Those weren't sought systematically beside the guest, so the guest's barrier may be too high, and its values don't compare with that vacancy's.", "r²SCAN": -1.78, "PBEsol": -1.64, "RPBE": -1.5}, {"member": "Cl in place of Ni, with one Ni vacancy", "note": "At the boundary a lone Ni vacancy's lowest route passes through antisites in r²SCAN. Those weren't sought systematically beside the guest, so the guest's barrier may be too high, and its values don't compare with that vacancy's.", "r²SCAN": -1.79, "PBEsol": -1.65, "RPBE": -1.52}, {"member": "Ti in place of Ni, with one Ni vacancy", "note": "At the boundary its lowest form is Al on Ni, Ti on Al and an empty site of Ni, which in r²SCAN is 0.85 eV under the lowest listed one with no antisite. For Ti in place of Ni, with one Ni vacancy, at the boundary: its lowest form has an atom on another element's site, and might come apart. Such forms weren't sought systematically, so other cells may have one that was missed. In r²SCAN, at the relaxations' settings, it lies 0.73 eV under the lowest relaxed form with none, from which its barriers would be that much lower. For Ti in place of Ni, with one Ni vacancy, at the boundary: its route along [001] passes a form with an atom on another element's site, and such routes weren't sought systematically. At the boundary a lone Ni vacancy's lowest route passes through antisites in r²SCAN. Those weren't sought systematically beside the guest, so the guest's barrier may be too high, and its values don't compare with that vacancy's.", "r²SCAN": -1.73, "PBEsol": -1.54, "RPBE": -1.47}, {"member": "Mn in place of Ni, with one Ni vacancy", "note": "At the boundary a lone Ni vacancy's lowest route passes through antisites in r²SCAN. Those weren't sought systematically beside the guest, so the guest's barrier may be too high, and its values don't compare with that vacancy's.", "r²SCAN": -0.58, "PBEsol": -0.19, "RPBE": -0.36}, {"member": "Co in place of Ni, with one Ni vacancy", "note": "At the boundary a lone Ni vacancy's lowest route passes through antisites in r²SCAN. Those weren't sought systematically beside the guest, so the guest's barrier may be too high, and its values don't compare with that vacancy's.", "r²SCAN": -0.03, "PBEsol": 0.03, "RPBE": 0.01}, {"member": "the Ni vacancy", "r²SCAN": -0.04, "PBEsol": -0.03, "RPBE": -0.05}, {"member": "Cu in place of Ni, with one Ni vacancy", "note": "At the boundary a lone Ni vacancy's lowest route passes through antisites in r²SCAN. Those weren't sought systematically beside the guest, so the guest's barrier may be too high, and its values don't compare with that vacancy's.", "r²SCAN": -0.35, "PBEsol": -0.32, "RPBE": -0.33}], "agreement": {"margin": 0.05, "PBEsol against r²SCAN": {"on_each_member's_sign": {"agree": 8, "disagree": 0, "too_close_to_tell": 2}, "on_each_pair's_order": {"agree": 37, "disagree": 2, "too_close_to_tell": 6}, "mean_difference": 0.122, "mean_absolute_difference_as_percent_of_the_mean_size": 12.4, "mean_absolute_difference_in_changes_between_members_as_percent_of_their_mean_size": 13.8}, "RPBE against r²SCAN": {"on_each_member's_sign": {"agree": 8, "disagree": 0, "too_close_to_tell": 2}, "on_each_pair's_order": {"agree": 36, "disagree": 0, "too_close_to_tell": 9}, "mean_difference": 0.15, "mean_absolute_difference_as_percent_of_the_mean_size": 15.5, "mean_absolute_difference_in_changes_between_members_as_percent_of_their_mean_size": 16.3}}}, {"quantity": "migration barrier in the easiest direction less the perfect crystal's, in eV", "methods_and_checks": [{"for": ["the Al vacancy", "Si in place of Ni, with one Ni vacancy", "P in place of Ni, with one Ni vacancy", "S in place of Ni, with one Ni vacancy", "Cl in place of Ni, with one Ni vacancy", "Ti in place of Ni, with one Ni vacancy", "the Ni vacancy", "Cu in place of Ni, with one Ni vacancy"], "about": "r²SCAN forms and saddles in the DFT code, from a learned potential's search, with the other methods as single points on those structures, scaled to their own lattices. They're at 0 K, with one defect in a small periodic cell. Each migration barrier counts from the lowest state in its own cell, so a boundary that binds the mover can have a higher one than the crystal and still carry more. A migration barrier leaves out the cost of forming the defect. Antisites weren't sought beside a guest, while one of the host's own defects stands for any small group that was found with that atom less or more. Too few measurements could be compared to pass or fail our migration barriers in conducting compounds. The mean error of r²SCAN was 1.56 eV for 3 loosely measured activation energies of guests in films of TiN (205% of their size, with all of ours too high). Such measurements disagree widely, and a film may have open gaps between its grains."}, {"for": ["Mn in place of Ni, with one Ni vacancy", "Co in place of Ni, with one Ni vacancy"], "about": "r²SCAN forms and saddles in the DFT code, from a learned potential's search, with the other methods as single points on those structures, scaled to their own lattices. They're at 0 K, with one defect in a small periodic cell. Each migration barrier counts from the lowest state in its own cell, so a boundary that binds the mover can have a higher one than the crystal and still carry more. A migration barrier leaves out the cost of forming the defect. Antisites weren't sought beside a guest, while one of the host's own defects stands for any small group that was found with that atom less or more. Too few measurements could be compared to pass or fail our migration barriers in conducting compounds. The mean error of r²SCAN was 1.56 eV for 3 loosely measured activation energies of guests in films of TiN (205% of their size, with all of ours too high). Such measurements disagree widely, and a film may have open gaps between its grains."}], "members": [{"member": "the Al vacancy", "note": "At the boundary its lowest form is Ni on Al and an empty site of Ni, which in r²SCAN is 0.55 eV under the lowest listed one with no antisite. In the perfect crystal its lowest form is Ni on Al and an empty site of Ni, which in r²SCAN is 0.48 eV under the lowest listed one with no antisite.", "r²SCAN": -1.12, "PBEsol": -0.98, "RPBE": -0.84}, {"member": "Si in place of Ni, with one Ni vacancy", "note": "At the boundary its lowest form is Al on Ni, Si on Al and an empty site of Ni, which in r²SCAN is 0.07 eV under the lowest listed one with no antisite. In the perfect crystal its lowest form is Al on Ni, Si on Al and an empty site of Ni, which in r²SCAN is 0.19 eV under the lowest listed one with no antisite. For Si in place of Ni, with one Ni vacancy, at the boundary: its lowest form has an atom on another element's site, and might come apart. Such forms weren't sought systematically, so other cells may have one that was missed. In r²SCAN, at the relaxations' settings, it lies 0.07 eV under the lowest relaxed form with none, from which its barriers would be that much lower. For Si in place of Ni, with one Ni vacancy, at the boundary: its route along [001] passes a form with an atom on another element's site, and such routes weren't sought systematically. For Si in place of Ni, with one Ni vacancy, in the perfect crystal: its lowest form has an atom on another element's site, and might come apart. Such forms weren't sought systematically, so other cells may have one that was missed. In r²SCAN, at the relaxations' settings, it lies 0.13 eV under the lowest relaxed form with none, from which its barriers would be that much lower. For Si in place of Ni, with one Ni vacancy, in the perfect crystal: its route in any direction passes a form with an atom on another element's site, and such routes weren't sought systematically. At the boundary a lone Ni vacancy's lowest route passes through antisites in r²SCAN. Those weren't sought systematically beside the guest, so the guest's barrier may be too high, and its values don't compare with that vacancy's.", "r²SCAN": -0.69, "PBEsol": -0.5, "RPBE": -0.5}, {"member": "P in place of Ni, with one Ni vacancy", "note": "At the boundary its lowest form is Al on Ni, P on Al and an empty site of Ni, which in r²SCAN is 0.08 eV under the lowest listed one with no antisite. For P in place of Ni, with one Ni vacancy, at the boundary: its lowest form has an atom on another element's site, and might come apart. Such forms weren't sought systematically, so other cells may have one that was missed. In r²SCAN, at the relaxations' settings, it lies 0.08 eV under the lowest relaxed form with none, from which its barriers would be that much lower. For P in place of Ni, with one Ni vacancy, at the boundary: its route along [001] passes a form with an atom on another element's site, and such routes weren't sought systematically. For P in place of Ni, with one Ni vacancy, in the perfect crystal: its route in any direction passes a form with an atom on another element's site, and such routes weren't sought systematically. At the boundary a lone Ni vacancy's lowest route passes through antisites in r²SCAN. Those weren't sought systematically beside the guest, so the guest's barrier may be too high, and its values don't compare with that vacancy's.", "r²SCAN": -0.91, "PBEsol": -0.84, "RPBE": -0.87}, {"member": "S in place of Ni, with one Ni vacancy", "note": "For S in place of Ni, with one Ni vacancy, at the boundary: its route along [001] passes a form with an atom on another element's site, and such routes weren't sought systematically. For S in place of Ni, with one Ni vacancy, at the boundary: its highest hop along [001] moves 3 atoms at once, by 7.2 Å in all, in a cell only 8.6 Å wide, so its barrier may depend on that width. At the boundary a lone Ni vacancy's lowest route passes through antisites in r²SCAN. Those weren't sought systematically beside the guest, so the guest's barrier may be too high, and its values don't compare with that vacancy's.", "r²SCAN": -1.33, "PBEsol": -1.13, "RPBE": -1.03}, {"member": "Cl in place of Ni, with one Ni vacancy", "note": "At the boundary a lone Ni vacancy's lowest route passes through antisites in r²SCAN. Those weren't sought systematically beside the guest, so the guest's barrier may be too high, and its values don't compare with that vacancy's.", "r²SCAN": -1.4, "PBEsol": -1.28, "RPBE": -1.11}, {"member": "Ti in place of Ni, with one Ni vacancy", "note": "At the boundary its lowest form is Al on Ni, Ti on Al and an empty site of Ni, which in r²SCAN is 0.85 eV under the lowest listed one with no antisite. For Ti in place of Ni, with one Ni vacancy, at the boundary: its lowest form has an atom on another element's site, and might come apart. Such forms weren't sought systematically, so other cells may have one that was missed. In r²SCAN, at the relaxations' settings, it lies 0.73 eV under the lowest relaxed form with none, from which its barriers would be that much lower. For Ti in place of Ni, with one Ni vacancy, at the boundary: its route along [001] passes a form with an atom on another element's site, and such routes weren't sought systematically. At the boundary a lone Ni vacancy's lowest route passes through antisites in r²SCAN. Those weren't sought systematically beside the guest, so the guest's barrier may be too high, and its values don't compare with that vacancy's.", "r²SCAN": -0.65, "PBEsol": -0.59, "RPBE": -0.51}, {"member": "Mn in place of Ni, with one Ni vacancy", "note": "At the boundary a lone Ni vacancy's lowest route passes through antisites in r²SCAN. Those weren't sought systematically beside the guest, so the guest's barrier may be too high, and its values don't compare with that vacancy's.", "r²SCAN": -0.99, "PBEsol": -0.93, "RPBE": -0.75}, {"member": "Co in place of Ni, with one Ni vacancy", "note": "At the boundary a lone Ni vacancy's lowest route passes through antisites in r²SCAN. Those weren't sought systematically beside the guest, so the guest's barrier may be too high, and its values don't compare with that vacancy's.", "r²SCAN": -1.16, "PBEsol": -1.33, "RPBE": -1.14}, {"member": "the Ni vacancy", "r²SCAN": -2.42, "PBEsol": -2.35, "RPBE": -2.08}, {"member": "Cu in place of Ni, with one Ni vacancy", "note": "At the boundary a lone Ni vacancy's lowest route passes through antisites in r²SCAN. Those weren't sought systematically beside the guest, so the guest's barrier may be too high, and its values don't compare with that vacancy's.", "r²SCAN": -0.95, "PBEsol": -0.91, "RPBE": -0.74}], "agreement": {"margin": 0.05, "PBEsol against r²SCAN": {"on_each_member's_sign": {"agree": 10, "disagree": 0}, "on_each_pair's_order": {"agree": 38, "disagree": 1, "too_close_to_tell": 6}, "mean_difference": 0.078, "mean_absolute_difference_as_percent_of_the_mean_size": 9.6, "mean_absolute_difference_in_changes_between_members_as_percent_of_their_mean_size": 20.9}, "RPBE against r²SCAN": {"on_each_member's_sign": {"agree": 10, "disagree": 0}, "on_each_pair's_order": {"agree": 37, "disagree": 2, "too_close_to_tell": 6}, "mean_difference": 0.205, "mean_absolute_difference_as_percent_of_the_mean_size": 17.6, "mean_absolute_difference_in_changes_between_members_as_percent_of_their_mean_size": 24.2}}}, {"quantity": "activation energy of that mover's dilute flux in the easiest direction less the perfect crystal's, in eV (with the segregation energy counted)", "methods_and_checks": [{"for": ["the Al vacancy", "Si in place of Ni, with one Ni vacancy", "P in place of Ni, with one Ni vacancy", "S in place of Ni, with one Ni vacancy", "Cl in place of Ni, with one Ni vacancy", "Ti in place of Ni, with one Ni vacancy", "the Ni vacancy", "Cu in place of Ni, with one Ni vacancy"], "about": "r²SCAN forms and saddles in the DFT code, from a learned potential's search, with the other methods as single points on those structures, scaled to their own lattices. They're at 0 K, with one defect in a small periodic cell. Each migration barrier counts from the lowest state in its own cell, so a boundary that binds the mover can have a higher one than the crystal and still carry more. A migration barrier leaves out the cost of forming the defect. Antisites weren't sought beside a guest, while one of the host's own defects stands for any small group that was found with that atom less or more. Too few measurements could be compared to pass or fail our migration barriers in conducting compounds. The mean error of r²SCAN was 1.56 eV for 3 loosely measured activation energies of guests in films of TiN (205% of their size, with all of ours too high). Such measurements disagree widely, and a film may have open gaps between its grains. "}, {"for": ["Mn in place of Ni, with one Ni vacancy", "Co in place of Ni, with one Ni vacancy"], "about": "r²SCAN forms and saddles in the DFT code, from a learned potential's search, with the other methods as single points on those structures, scaled to their own lattices. They're at 0 K, with one defect in a small periodic cell. Each migration barrier counts from the lowest state in its own cell, so a boundary that binds the mover can have a higher one than the crystal and still carry more. A migration barrier leaves out the cost of forming the defect. Antisites weren't sought beside a guest, while one of the host's own defects stands for any small group that was found with that atom less or more. Too few measurements could be compared to pass or fail our migration barriers in conducting compounds. The mean error of r²SCAN was 1.56 eV for 3 loosely measured activation energies of guests in films of TiN (205% of their size, with all of ours too high). Such measurements disagree widely, and a film may have open gaps between its grains. "}], "members": [{"member": "the Al vacancy", "note": "At the boundary its lowest form is Ni on Al and an empty site of Ni, which in r²SCAN is 0.55 eV under the lowest listed one with no antisite. In the perfect crystal its lowest form is Ni on Al and an empty site of Ni, which in r²SCAN is 0.48 eV under the lowest listed one with no antisite.", "r²SCAN": -1.48, "PBEsol": -1.26, "RPBE": -1.17}, {"member": "Si in place of Ni, with one Ni vacancy", "note": "At the boundary its lowest form is Al on Ni, Si on Al and an empty site of Ni, which in r²SCAN is 0.07 eV under the lowest listed one with no antisite. In the perfect crystal its lowest form is Al on Ni, Si on Al and an empty site of Ni, which in r²SCAN is 0.19 eV under the lowest listed one with no antisite. For Si in place of Ni, with one Ni vacancy, at the boundary: its lowest form has an atom on another element's site, and might come apart. Such forms weren't sought systematically, so other cells may have one that was missed. In r²SCAN, at the relaxations' settings, it lies 0.07 eV under the lowest relaxed form with none, from which its barriers would be that much lower. For Si in place of Ni, with one Ni vacancy, at the boundary: its route along [001] passes a form with an atom on another element's site, and such routes weren't sought systematically. For Si in place of Ni, with one Ni vacancy, in the perfect crystal: its lowest form has an atom on another element's site, and might come apart. Such forms weren't sought systematically, so other cells may have one that was missed. In r²SCAN, at the relaxations' settings, it lies 0.13 eV under the lowest relaxed form with none, from which its barriers would be that much lower. For Si in place of Ni, with one Ni vacancy, in the perfect crystal: its route in any direction passes a form with an atom on another element's site, and such routes weren't sought systematically. At the boundary a lone Ni vacancy's lowest route passes through antisites in r²SCAN. Those weren't sought systematically beside the guest, so the guest's barrier may be too high, and its values don't compare with that vacancy's.", "r²SCAN": -2.13, "PBEsol": -1.92, "RPBE": -1.84}, {"member": "P in place of Ni, with one Ni vacancy", "note": "At the boundary its lowest form is Al on Ni, P on Al and an empty site of Ni, which in r²SCAN is 0.08 eV under the lowest listed one with no antisite. For P in place of Ni, with one Ni vacancy, at the boundary: its lowest form has an atom on another element's site, and might come apart. Such forms weren't sought systematically, so other cells may have one that was missed. In r²SCAN, at the relaxations' settings, it lies 0.08 eV under the lowest relaxed form with none, from which its barriers would be that much lower. For P in place of Ni, with one Ni vacancy, at the boundary: its route along [001] passes a form with an atom on another element's site, and such routes weren't sought systematically. For P in place of Ni, with one Ni vacancy, in the perfect crystal: its route in any direction passes a form with an atom on another element's site, and such routes weren't sought systematically. At the boundary a lone Ni vacancy's lowest route passes through antisites in r²SCAN. Those weren't sought systematically beside the guest, so the guest's barrier may be too high, and its values don't compare with that vacancy's.", "r²SCAN": -2.65, "PBEsol": -2.42, "RPBE": -2.31}, {"member": "S in place of Ni, with one Ni vacancy", "note": "For S in place of Ni, with one Ni vacancy, at the boundary: its route along [001] passes a form with an atom on another element's site, and such routes weren't sought systematically. For S in place of Ni, with one Ni vacancy, at the boundary: its highest hop along [001] moves 3 atoms at once, by 7.2 Å in all, in a cell only 8.6 Å wide, so its barrier may depend on that width. At the boundary a lone Ni vacancy's lowest route passes through antisites in r²SCAN. Those weren't sought systematically beside the guest, so the guest's barrier may be too high, and its values don't compare with that vacancy's.", "r²SCAN": -3.11, "PBEsol": -2.78, "RPBE": -2.53}, {"member": "Cl in place of Ni, with one Ni vacancy", "note": "At the boundary a lone Ni vacancy's lowest route passes through antisites in r²SCAN. Those weren't sought systematically beside the guest, so the guest's barrier may be too high, and its values don't compare with that vacancy's.", "r²SCAN": -3.19, "PBEsol": -2.93, "RPBE": -2.64}, {"member": "Ti in place of Ni, with one Ni vacancy", "note": "At the boundary its lowest form is Al on Ni, Ti on Al and an empty site of Ni, which in r²SCAN is 0.85 eV under the lowest listed one with no antisite. For Ti in place of Ni, with one Ni vacancy, at the boundary: its lowest form has an atom on another element's site, and might come apart. Such forms weren't sought systematically, so other cells may have one that was missed. In r²SCAN, at the relaxations' settings, it lies 0.73 eV under the lowest relaxed form with none, from which its barriers would be that much lower. For Ti in place of Ni, with one Ni vacancy, at the boundary: its route along [001] passes a form with an atom on another element's site, and such routes weren't sought systematically. At the boundary a lone Ni vacancy's lowest route passes through antisites in r²SCAN. Those weren't sought systematically beside the guest, so the guest's barrier may be too high, and its values don't compare with that vacancy's.", "r²SCAN": -2.38, "PBEsol": -2.12, "RPBE": -1.97}, {"member": "Mn in place of Ni, with one Ni vacancy", "note": "At the boundary a lone Ni vacancy's lowest route passes through antisites in r²SCAN. Those weren't sought systematically beside the guest, so the guest's barrier may be too high, and its values don't compare with that vacancy's.", "r²SCAN": -1.57, "PBEsol": -1.12, "RPBE": -1.11}, {"member": "Co in place of Ni, with one Ni vacancy", "note": "At the boundary a lone Ni vacancy's lowest route passes through antisites in r²SCAN. Those weren't sought systematically beside the guest, so the guest's barrier may be too high, and its values don't compare with that vacancy's.", "r²SCAN": -1.19, "PBEsol": -1.3, "RPBE": -1.13}, {"member": "the Ni vacancy", "r²SCAN": -2.46, "PBEsol": -2.38, "RPBE": -2.13}, {"member": "Cu in place of Ni, with one Ni vacancy", "note": "At the boundary a lone Ni vacancy's lowest route passes through antisites in r²SCAN. Those weren't sought systematically beside the guest, so the guest's barrier may be too high, and its values don't compare with that vacancy's.", "r²SCAN": -1.29, "PBEsol": -1.22, "RPBE": -1.07}], "agreement": {"margin": 0.05, "PBEsol against r²SCAN": {"on_each_member's_sign": {"agree": 10, "disagree": 0}, "on_each_pair's_order": {"agree": 38, "disagree": 4, "too_close_to_tell": 3}, "mean_difference": 0.2, "mean_absolute_difference_as_percent_of_the_mean_size": 10.3, "mean_absolute_difference_in_changes_between_members_as_percent_of_their_mean_size": 20.0}, "RPBE against r²SCAN": {"on_each_member's_sign": {"agree": 10, "disagree": 0}, "on_each_pair's_order": {"agree": 40, "disagree": 2, "too_close_to_tell": 3}, "mean_difference": 0.355, "mean_absolute_difference_as_percent_of_the_mean_size": 16.6, "mean_absolute_difference_in_changes_between_members_as_percent_of_their_mean_size": 20.6}}}]}